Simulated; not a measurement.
{"series": "Thermal ALD from Ru(C2H5)Cp(CO)2 and O3", "what_changes": "the film or its face", "about": "These values are gathered from the members' own records, and the series may have further members that aren't given here. A pair of members is compared in the methods that have both. The methods disagree on it if two put it in opposite orders, each by more than any stated margin, and it's otherwise too close to tell if one is within that margin. Signs are counted likewise. A percentage is null where the mean size is within the margin. Agreement between methods doesn't show that they're right.", "quantities": [{"quantity": "the lowest temperature at which the film grows, limited or not, in K", "methods_and_checks": ["Our own mean-field simulations of thermal ALD on one face of the film, every 25 °C from 50 to 650 °C, with rate constants from plane-wave DFT: rev-vdW-DF2's structures and vibrations, and each functional's single points. Doses are 10 Pa of the precursor for 2 s and 100 Pa of each co-reactant for 10 s. optB88-vdW is close kin to rev-vdW-DF2, and RPBE has no dispersion, which can give a molecule a false barrier to landing. The model has only the film's own surface and buries free carbon only where a quantity says so, so it can miss the decomposition that ends a real window. It assumes that by-products never return, so that an uphill cycle can run, that a dose of Si or B limits itself, and that just one layer of a compound film can react in a cycle, and mixes freely. It also assumes that H and a co-reactant's own species don't crowd the precursor's, though in DFT's layers they do. Many windows rest on that, so a note gives rev-vdW-DF2's value with shared crowding where it differs. Each cycle has its own list of steps, whose choice can change a carbon-bearing precursor's growth hundreds of times, and decide whether there is any. A full layer can jam, since a step's products need their whole size in it, which can give a false lack of growth. Growth can be very sensitive to those sizes: making one residue 7% smaller cut one cycle's a hundredfold, and giving fragments that differ only in H their own sizes, in place of one, moved some onsets by over 200 K, in several functionals alike. Growth counts as the film's where it's near its composition, the precursor doesn't go on depositing with its residues, and no one foreign solid stays favoured, with over one atom a nm² of its foreign elements on the face, through all the doses (in unlimited growth, the precursor's) of the last cycle, or of most of the last ones where they swing. One usually is after some dose, so a real film may be impure. Growth doesn't count as self-limited where a longer dose of the precursor, or of a co-reactant with Al or Zn, was found to raise the deposit steeply, to several layers. All four functionals put every checked deposition from a halide, a carbonyl or RuO4 too far uphill, by about half of its enthalpy's mean size, so a lack of growth, or etching, may be false even where they agree. This model missed our pass mark against published processes (70% of each outcome right, and temperatures within 50 K, better than guessing their median and 75% in order). So did an earlier version, whose cases guided its changes. It ran at its own doses, on flat faces, and is fitted to no case, but wasn't built blind to any. Growth counted, self-limited or not, at any temperature that the paper tried, unless one foreign solid stayed favoured. The figures are rev-vdW-DF2's. Its new cases are too few for a pass. Of 6 processes that grew the metal, it grew it in 3, but all of those are just old cases with one more dose. In 6 that grew an oxide or a nitride, it grew no metal, but nothing else either. For 7 precursors, its temperatures of decomposition were a mean 219 K from the published ones (42% of the absolute temperature; +162 K with its sign), or 120 K (23%; +40 K) if their carbon can become graphite, against 85 K for guessing their median. Many of the published ones are only upper bounds, and one is disputed. On the old cases, which are no test of the changes, it grew the metal in 19 of the 24 that did (RPBE in 4, and rev-vdW-DF2 in 2 if every adsorbate crowds every other), and wrongly in 3 of the 11 that didn't. It was off by 78 K (16%; +58 K) in 18 lowest reported temperatures of growth, against 47 K for guessing, and by 267 K (50%; +255 K) in 8 of decomposition, or 126 K (24%; +37 K) with graphite, against 86 K. Temperatures outside 50 to 650 °C count as those ends, and without graphite 9 of the 15 precursors didn't decompose below 650 °C. Most of the processes that grew the metal burn the ligands of Ru, Rh or Ir, and none confirms the model's growth from a chloride, or of a silicide or an aluminide. The model also missed our pass mark on published processes for Co, Cu, Ni, Pt, W and four nitrides, with no silicide or aluminide among them. They were listed beforehand, but the model was then changed after runs on closely related cycles, and a few weren't calculated. In rev-vdW-DF2 it grew the metal in 13 of 15 that did (7 if every adsorbate crowds every other, and 4 in RPBE), though two of those were only a Cu precursor's own decomposition. The count stayed at 13 until more of nitrogen's steps were added, which made it 14, but that came after these results had been seen, so the gain is no test. It grew the metal in just 2 of 12 more that had been set aside as poorer tests. It grew a conducting nitride in 2 of 10 that did, and only from 450 °C. Of 28 that gave an oxide, another nitride or nothing, it wrongly grew the conductor in 11 (4 with that crowding), and nothing in 14. With O₂ or O₃ as the only co-reactant, all 12 processes of Co, Cu, Ni and W really gave oxides, but it gave the metal in 7. It was off by a mean 122 K (23% of the absolute temperature; +89 K with its sign) in 11 lowest reported temperatures of growth, most of all on the nitrides, against 79 K for guessing their median. In 11 temperatures of decomposition, many only bounds and none on Cu or Ni, it was off by 264 K (51%; +264 K), or 135 K (26%; +84 K) with graphite, against 66 K. Those figures count as 650 °C the 2 that didn't grow below that, and the 7 that didn't decompose (1 with graphite)."], "members": [{"member": "Ru(0001)", "note": "With shared crowding, none. The cycles already deposit from 448 K in RPBE (solid RuO2), and only the favouring of that solid keeps this from counting. How much of it would form wasn't calculated. At 325 °C rev-vdW-DF2 favours solid C after Ru(C2H5)Cp(CO)2, by 0.87 eV an atom; and RuO2 after O3, by 0.78 eV an atom. The model keeps such atoms on top, for another dose to remove, so a real film may be less pure, or that solid. The precursor's carbon has no sink in the model's main runs, so any that stays shuts the face, and limits the growth by assumption. A lack of deposition by the precursor alone, or a window's upper end, is therefore no sign that it's stable. In the other limit, if its carbon can also become graphite with no barrier, which may be too easy, the precursor alone first goes on depositing at 375 °C in rev-vdW-DF2. Only bare C atoms and chains become graphite, so any other fragments can jam the face, and delay that by over 100 K. Up to 400 °C the film is etched as RuO4 in only some functionals (375 to 400 °C in RPBE), so that may be their error.", "rev-vdW-DF2": 498.0}, {"member": "Ru(10-11)", "note": "With shared crowding, none. The cycles already deposit from 448 K in rev-vdW-DF2 (solid RuO2), 473 K in r²SCAN+rVV10 (solid RuO2) and 448 K in optB88-vdW (solid RuO2), and only the favouring of that solid keeps this from counting. How much of it would form wasn't calculated. At 300 °C rev-vdW-DF2 favours solid C after Ru(C2H5)Cp(CO)2, by 0.72 eV an atom; and RuO2 after O3, by 0.71 eV an atom. The model keeps such atoms on top, for another dose to remove, so a real film may be less pure, or that solid. The precursor's carbon has no sink in the model's main runs, so any that stays shuts the face, and limits the growth by assumption. A lack of deposition by the precursor alone, or a window's upper end, is therefore no sign that it's stable. In the other limit, if its carbon can also become graphite with no barrier, which may be too easy, the precursor alone first goes on depositing at 325 °C in rev-vdW-DF2. Only bare C atoms and chains become graphite, so any other fragments can jam the face, and delay that by over 100 K. RuO3 leaves as fast as its vapour pressure in the model allows at 650 °C in r²SCAN+rVV10. That rate is an upper bound, and the pressure can be several powers of ten off, so any etching, onset or end of growth there is unsure. Near or below the simulated amounts of O*, DFT's layers rebuild the face or react, so their saturation is unsure, and a real face may go on reacting.", "rev-vdW-DF2": 473.0, "r²SCAN+rVV10": 498.0, "optB88-vdW": 473.0, "RPBE": 473.0}, {"member": "Ru(10-15)", "note": "At 300 °C rev-vdW-DF2 favours solid C after Ru(C2H5)Cp(CO)2, by 0.06 eV an atom; and RuO2 after O3, by 0.68 eV an atom. The model keeps such atoms on top, for another dose to remove, so a real film may be less pure, or that solid. In the model all sites are alike, and each fragment and top has the best place that was found, so on this face every site can act as the step's edge, and the terraces have no paths of their own. As the precursor lands, a ligand already lets go of much of its hold on the metal, so its binding includes that, and its first barriers aren't those of the whole molecule. Whether a search finds such a form is partly chance, and can make similar precursors' binding differ by over 2 eV. The precursor's carbon has no sink in the model's main runs, so any that stays shuts the face, and limits the growth by assumption. A lack of deposition by the precursor alone, or a window's upper end, is therefore no sign that it's stable. In the other limit, if its carbon can also become graphite with no barrier, which may be too easy, the precursor alone first goes on depositing at 300 °C in rev-vdW-DF2. Only bare C atoms and chains become graphite, so any other fragments can jam the face, and delay that by over 100 K. RuO2 or RuO3 leaves as fast as its vapour pressure in the model allows at 550 to 650 °C in rev-vdW-DF2; 600 to 650 °C in r²SCAN+rVV10; 525 to 650 °C in optB88-vdW; 400 to 600 °C in RPBE. That rate is an upper bound, and the pressure can be several powers of ten off, so any etching, onset or end of growth there is unsure. Up to 400 °C the film is etched as RuO4 in only some functionals (275 to 400 °C in RPBE), so that may be their error. Near or below the simulated amounts of O*, DFT's layers rebuild the face or react, so their saturation is unsure, and a real face may go on reacting.", "rev-vdW-DF2": 448.0, "r²SCAN+rVV10": 473.0, "optB88-vdW": 473.0, "RPBE": 473.0}]}, {"quantity": "the lowest temperature at which one dose of the precursor by itself leaves a C atom a nm² in broken ligands, in K", "methods_and_checks": ["Our own mean-field simulations of thermal ALD on one face of the film, every 25 °C from 50 to 650 °C, with rate constants from plane-wave DFT: rev-vdW-DF2's structures and vibrations, and each functional's single points. Doses are 10 Pa of the precursor for 2 s and 100 Pa of each co-reactant for 10 s. optB88-vdW is close kin to rev-vdW-DF2, and RPBE has no dispersion, which can give a molecule a false barrier to landing. The model has only the film's own surface and buries free carbon only where a quantity says so, so it can miss the decomposition that ends a real window. It assumes that by-products never return, so that an uphill cycle can run, that a dose of Si or B limits itself, and that just one layer of a compound film can react in a cycle, and mixes freely. It also assumes that H and a co-reactant's own species don't crowd the precursor's, though in DFT's layers they do. Many windows rest on that, so a note gives rev-vdW-DF2's value with shared crowding where it differs. Each cycle has its own list of steps, whose choice can change a carbon-bearing precursor's growth hundreds of times, and decide whether there is any. A full layer can jam, since a step's products need their whole size in it, which can give a false lack of growth. Growth can be very sensitive to those sizes: making one residue 7% smaller cut one cycle's a hundredfold, and giving fragments that differ only in H their own sizes, in place of one, moved some onsets by over 200 K, in several functionals alike. Growth counts as the film's where it's near its composition, the precursor doesn't go on depositing with its residues, and no one foreign solid stays favoured, with over one atom a nm² of its foreign elements on the face, through all the doses (in unlimited growth, the precursor's) of the last cycle, or of most of the last ones where they swing. One usually is after some dose, so a real film may be impure. Growth doesn't count as self-limited where a longer dose of the precursor, or of a co-reactant with Al or Zn, was found to raise the deposit steeply, to several layers. All four functionals put every checked deposition from a halide, a carbonyl or RuO4 too far uphill, by about half of its enthalpy's mean size, so a lack of growth, or etching, may be false even where they agree. This model missed our pass mark against published processes (70% of each outcome right, and temperatures within 50 K, better than guessing their median and 75% in order). So did an earlier version, whose cases guided its changes. It ran at its own doses, on flat faces, and is fitted to no case, but wasn't built blind to any. Growth counted, self-limited or not, at any temperature that the paper tried, unless one foreign solid stayed favoured. The figures are rev-vdW-DF2's. Its new cases are too few for a pass. Of 6 processes that grew the metal, it grew it in 3, but all of those are just old cases with one more dose. In 6 that grew an oxide or a nitride, it grew no metal, but nothing else either. For 7 precursors, its temperatures of decomposition were a mean 219 K from the published ones (42% of the absolute temperature; +162 K with its sign), or 120 K (23%; +40 K) if their carbon can become graphite, against 85 K for guessing their median. Many of the published ones are only upper bounds, and one is disputed. On the old cases, which are no test of the changes, it grew the metal in 19 of the 24 that did (RPBE in 4, and rev-vdW-DF2 in 2 if every adsorbate crowds every other), and wrongly in 3 of the 11 that didn't. It was off by 78 K (16%; +58 K) in 18 lowest reported temperatures of growth, against 47 K for guessing, and by 267 K (50%; +255 K) in 8 of decomposition, or 126 K (24%; +37 K) with graphite, against 86 K. Temperatures outside 50 to 650 °C count as those ends, and without graphite 9 of the 15 precursors didn't decompose below 650 °C. Most of the processes that grew the metal burn the ligands of Ru, Rh or Ir, and none confirms the model's growth from a chloride, or of a silicide or an aluminide. The model also missed our pass mark on published processes for Co, Cu, Ni, Pt, W and four nitrides, with no silicide or aluminide among them. They were listed beforehand, but the model was then changed after runs on closely related cycles, and a few weren't calculated. In rev-vdW-DF2 it grew the metal in 13 of 15 that did (7 if every adsorbate crowds every other, and 4 in RPBE), though two of those were only a Cu precursor's own decomposition. The count stayed at 13 until more of nitrogen's steps were added, which made it 14, but that came after these results had been seen, so the gain is no test. It grew the metal in just 2 of 12 more that had been set aside as poorer tests. It grew a conducting nitride in 2 of 10 that did, and only from 450 °C. Of 28 that gave an oxide, another nitride or nothing, it wrongly grew the conductor in 11 (4 with that crowding), and nothing in 14. With O₂ or O₃ as the only co-reactant, all 12 processes of Co, Cu, Ni and W really gave oxides, but it gave the metal in 7. It was off by a mean 122 K (23% of the absolute temperature; +89 K with its sign) in 11 lowest reported temperatures of growth, most of all on the nitrides, against 79 K for guessing their median. In 11 temperatures of decomposition, many only bounds and none on Cu or Ni, it was off by 264 K (51%; +264 K), or 135 K (26%; +84 K) with graphite, against 66 K. Those figures count as 650 °C the 2 that didn't grow below that, and the 7 that didn't decompose (1 with graphite)."], "members": [{"member": "Ru(0001)", "note": "Perhaps lower in rev-vdW-DF2, r²SCAN+rVV10, optB88-vdW and RPBE. The precursor's carbon has no sink in the model's main runs, so any that stays shuts the face, and limits the growth by assumption. A lack of deposition by the precursor alone, or a window's upper end, is therefore no sign that it's stable. In the other limit, if its carbon can also become graphite with no barrier, which may be too easy, the precursor alone first goes on depositing at 375 °C in rev-vdW-DF2. Only bare C atoms and chains become graphite, so any other fragments can jam the face, and delay that by over 100 K.", "rev-vdW-DF2": 323.0, "r²SCAN+rVV10": 323.0, "optB88-vdW": 323.0, "RPBE": 323.0}, {"member": "Ru(10-11)", "note": "Perhaps lower in rev-vdW-DF2, r²SCAN+rVV10, optB88-vdW and RPBE. The precursor's carbon has no sink in the model's main runs, so any that stays shuts the face, and limits the growth by assumption. A lack of deposition by the precursor alone, or a window's upper end, is therefore no sign that it's stable. In the other limit, if its carbon can also become graphite with no barrier, which may be too easy, the precursor alone first goes on depositing at 325 °C in rev-vdW-DF2. Only bare C atoms and chains become graphite, so any other fragments can jam the face, and delay that by over 100 K. Near or below the simulated amounts of O*, DFT's layers rebuild the face or react, so their saturation is unsure, and a real face may go on reacting.", "rev-vdW-DF2": 323.0, "r²SCAN+rVV10": 323.0, "optB88-vdW": 323.0, "RPBE": 323.0}, {"member": "Ru(10-15)", "note": "Perhaps lower in rev-vdW-DF2, r²SCAN+rVV10, optB88-vdW and RPBE. With shared crowding, 348 K. In the model all sites are alike, and each fragment and top has the best place that was found, so on this face every site can act as the step's edge, and the terraces have no paths of their own. As the precursor lands, a ligand already lets go of much of its hold on the metal, so its binding includes that, and its first barriers aren't those of the whole molecule. Whether a search finds such a form is partly chance, and can make similar precursors' binding differ by over 2 eV. The precursor's carbon has no sink in the model's main runs, so any that stays shuts the face, and limits the growth by assumption. A lack of deposition by the precursor alone, or a window's upper end, is therefore no sign that it's stable. In the other limit, if its carbon can also become graphite with no barrier, which may be too easy, the precursor alone first goes on depositing at 300 °C in rev-vdW-DF2. Only bare C atoms and chains become graphite, so any other fragments can jam the face, and delay that by over 100 K. Near or below the simulated amounts of O*, DFT's layers rebuild the face or react, so their saturation is unsure, and a real face may go on reacting.", "rev-vdW-DF2": 323.0, "r²SCAN+rVV10": 323.0, "optB88-vdW": 323.0, "RPBE": 323.0}], "agreement": {"margin": 25.0, "all methods but RPBE": {"on_each_member's_sign": {"agree": 3, "disagree": 0}, "on_each_pair's_order": {"agree": 0, "disagree": 0, "too_close_to_tell": 3}}, "all methods": {"on_each_member's_sign": {"agree": 3, "disagree": 0}, "on_each_pair's_order": {"agree": 0, "disagree": 0, "too_close_to_tell": 3}}, "r²SCAN+rVV10 against rev-vdW-DF2": {"on_each_member's_sign": {"agree": 3, "disagree": 0}, "on_each_pair's_order": {"agree": 0, "disagree": 0, "too_close_to_tell": 3}, "mean_difference": 0.0, "mean_absolute_difference_as_percent_of_the_mean_size": 0.0, "mean_absolute_difference_in_changes_between_members_as_percent_of_their_mean_size": null}, "optB88-vdW against rev-vdW-DF2": {"on_each_member's_sign": {"agree": 3, "disagree": 0}, "on_each_pair's_order": {"agree": 0, "disagree": 0, "too_close_to_tell": 3}, "mean_difference": 0.0, "mean_absolute_difference_as_percent_of_the_mean_size": 0.0, "mean_absolute_difference_in_changes_between_members_as_percent_of_their_mean_size": null}, "RPBE against rev-vdW-DF2": {"on_each_member's_sign": {"agree": 3, "disagree": 0}, "on_each_pair's_order": {"agree": 0, "disagree": 0, "too_close_to_tell": 3}, "mean_difference": 0.0, "mean_absolute_difference_as_percent_of_the_mean_size": 0.0, "mean_absolute_difference_in_changes_between_members_as_percent_of_their_mean_size": null}}}, {"quantity": "the lowest temperature at which the precursor by itself goes on depositing if its carbon can also become graphite with no barrier, in K", "methods_and_checks": ["Our own mean-field simulations of thermal ALD on one face of the film, every 25 °C from 50 to 650 °C, with rate constants from plane-wave DFT: rev-vdW-DF2's structures and vibrations, and each functional's single points. Doses are 10 Pa of the precursor for 2 s and 100 Pa of each co-reactant for 10 s. optB88-vdW is close kin to rev-vdW-DF2, and RPBE has no dispersion, which can give a molecule a false barrier to landing. The model has only the film's own surface and buries free carbon only where a quantity says so, so it can miss the decomposition that ends a real window. It assumes that by-products never return, so that an uphill cycle can run, that a dose of Si or B limits itself, and that just one layer of a compound film can react in a cycle, and mixes freely. It also assumes that H and a co-reactant's own species don't crowd the precursor's, though in DFT's layers they do. Many windows rest on that, so a note gives rev-vdW-DF2's value with shared crowding where it differs. Each cycle has its own list of steps, whose choice can change a carbon-bearing precursor's growth hundreds of times, and decide whether there is any. A full layer can jam, since a step's products need their whole size in it, which can give a false lack of growth. Growth can be very sensitive to those sizes: making one residue 7% smaller cut one cycle's a hundredfold, and giving fragments that differ only in H their own sizes, in place of one, moved some onsets by over 200 K, in several functionals alike. Growth counts as the film's where it's near its composition, the precursor doesn't go on depositing with its residues, and no one foreign solid stays favoured, with over one atom a nm² of its foreign elements on the face, through all the doses (in unlimited growth, the precursor's) of the last cycle, or of most of the last ones where they swing. One usually is after some dose, so a real film may be impure. Growth doesn't count as self-limited where a longer dose of the precursor, or of a co-reactant with Al or Zn, was found to raise the deposit steeply, to several layers. All four functionals put every checked deposition from a halide, a carbonyl or RuO4 too far uphill, by about half of its enthalpy's mean size, so a lack of growth, or etching, may be false even where they agree. This model missed our pass mark against published processes (70% of each outcome right, and temperatures within 50 K, better than guessing their median and 75% in order). So did an earlier version, whose cases guided its changes. It ran at its own doses, on flat faces, and is fitted to no case, but wasn't built blind to any. Growth counted, self-limited or not, at any temperature that the paper tried, unless one foreign solid stayed favoured. The figures are rev-vdW-DF2's. Its new cases are too few for a pass. Of 6 processes that grew the metal, it grew it in 3, but all of those are just old cases with one more dose. In 6 that grew an oxide or a nitride, it grew no metal, but nothing else either. For 7 precursors, its temperatures of decomposition were a mean 219 K from the published ones (42% of the absolute temperature; +162 K with its sign), or 120 K (23%; +40 K) if their carbon can become graphite, against 85 K for guessing their median. Many of the published ones are only upper bounds, and one is disputed. On the old cases, which are no test of the changes, it grew the metal in 19 of the 24 that did (RPBE in 4, and rev-vdW-DF2 in 2 if every adsorbate crowds every other), and wrongly in 3 of the 11 that didn't. It was off by 78 K (16%; +58 K) in 18 lowest reported temperatures of growth, against 47 K for guessing, and by 267 K (50%; +255 K) in 8 of decomposition, or 126 K (24%; +37 K) with graphite, against 86 K. Temperatures outside 50 to 650 °C count as those ends, and without graphite 9 of the 15 precursors didn't decompose below 650 °C. Most of the processes that grew the metal burn the ligands of Ru, Rh or Ir, and none confirms the model's growth from a chloride, or of a silicide or an aluminide. The model also missed our pass mark on published processes for Co, Cu, Ni, Pt, W and four nitrides, with no silicide or aluminide among them. They were listed beforehand, but the model was then changed after runs on closely related cycles, and a few weren't calculated. In rev-vdW-DF2 it grew the metal in 13 of 15 that did (7 if every adsorbate crowds every other, and 4 in RPBE), though two of those were only a Cu precursor's own decomposition. The count stayed at 13 until more of nitrogen's steps were added, which made it 14, but that came after these results had been seen, so the gain is no test. It grew the metal in just 2 of 12 more that had been set aside as poorer tests. It grew a conducting nitride in 2 of 10 that did, and only from 450 °C. Of 28 that gave an oxide, another nitride or nothing, it wrongly grew the conductor in 11 (4 with that crowding), and nothing in 14. With O₂ or O₃ as the only co-reactant, all 12 processes of Co, Cu, Ni and W really gave oxides, but it gave the metal in 7. It was off by a mean 122 K (23% of the absolute temperature; +89 K with its sign) in 11 lowest reported temperatures of growth, most of all on the nitrides, against 79 K for guessing their median. In 11 temperatures of decomposition, many only bounds and none on Cu or Ni, it was off by 264 K (51%; +264 K), or 135 K (26%; +84 K) with graphite, against 66 K. Those figures count as 650 °C the 2 that didn't grow below that, and the 7 that didn't decompose (1 with graphite)."], "members": [{"member": "Ru(0001)", "note": "With shared crowding, 623 K. The precursor's carbon has no sink in the model's main runs, so any that stays shuts the face, and limits the growth by assumption. A lack of deposition by the precursor alone, or a window's upper end, is therefore no sign that it's stable. In the other limit, if its carbon can also become graphite with no barrier, which may be too easy, the precursor alone first goes on depositing at 375 °C in rev-vdW-DF2. Only bare C atoms and chains become graphite, so any other fragments can jam the face, and delay that by over 100 K.", "rev-vdW-DF2": 648.0, "r²SCAN+rVV10": 673.0, "optB88-vdW": 623.0, "RPBE": 573.0}, {"member": "Ru(10-11)", "note": "No temperature can be given in RPBE. The precursor's carbon has no sink in the model's main runs, so any that stays shuts the face, and limits the growth by assumption. A lack of deposition by the precursor alone, or a window's upper end, is therefore no sign that it's stable. In the other limit, if its carbon can also become graphite with no barrier, which may be too easy, the precursor alone first goes on depositing at 325 °C in rev-vdW-DF2. Only bare C atoms and chains become graphite, so any other fragments can jam the face, and delay that by over 100 K. Near or below the simulated amounts of O*, DFT's layers rebuild the face or react, so their saturation is unsure, and a real face may go on reacting.", "rev-vdW-DF2": 598.0, "r²SCAN+rVV10": 623.0, "optB88-vdW": 598.0}, {"member": "Ru(10-15)", "note": "In the model all sites are alike, and each fragment and top has the best place that was found, so on this face every site can act as the step's edge, and the terraces have no paths of their own. As the precursor lands, a ligand already lets go of much of its hold on the metal, so its binding includes that, and its first barriers aren't those of the whole molecule. Whether a search finds such a form is partly chance, and can make similar precursors' binding differ by over 2 eV. The precursor's carbon has no sink in the model's main runs, so any that stays shuts the face, and limits the growth by assumption. A lack of deposition by the precursor alone, or a window's upper end, is therefore no sign that it's stable. In the other limit, if its carbon can also become graphite with no barrier, which may be too easy, the precursor alone first goes on depositing at 300 °C in rev-vdW-DF2. Only bare C atoms and chains become graphite, so any other fragments can jam the face, and delay that by over 100 K. Near or below the simulated amounts of O*, DFT's layers rebuild the face or react, so their saturation is unsure, and a real face may go on reacting.", "rev-vdW-DF2": 573.0, "r²SCAN+rVV10": 623.0, "optB88-vdW": 573.0}]}, {"quantity": "the width of the film's window of self-limited growth up to 400 °C, in K (25 for each temperature in it)", "methods_and_checks": ["Our own mean-field simulations of thermal ALD on one face of the film, every 25 °C from 50 to 650 °C, with rate constants from plane-wave DFT: rev-vdW-DF2's structures and vibrations, and each functional's single points. Doses are 10 Pa of the precursor for 2 s and 100 Pa of each co-reactant for 10 s. optB88-vdW is close kin to rev-vdW-DF2, and RPBE has no dispersion, which can give a molecule a false barrier to landing. The model has only the film's own surface and buries free carbon only where a quantity says so, so it can miss the decomposition that ends a real window. It assumes that by-products never return, so that an uphill cycle can run, that a dose of Si or B limits itself, and that just one layer of a compound film can react in a cycle, and mixes freely. It also assumes that H and a co-reactant's own species don't crowd the precursor's, though in DFT's layers they do. Many windows rest on that, so a note gives rev-vdW-DF2's value with shared crowding where it differs. Each cycle has its own list of steps, whose choice can change a carbon-bearing precursor's growth hundreds of times, and decide whether there is any. A full layer can jam, since a step's products need their whole size in it, which can give a false lack of growth. Growth can be very sensitive to those sizes: making one residue 7% smaller cut one cycle's a hundredfold, and giving fragments that differ only in H their own sizes, in place of one, moved some onsets by over 200 K, in several functionals alike. Growth counts as the film's where it's near its composition, the precursor doesn't go on depositing with its residues, and no one foreign solid stays favoured, with over one atom a nm² of its foreign elements on the face, through all the doses (in unlimited growth, the precursor's) of the last cycle, or of most of the last ones where they swing. One usually is after some dose, so a real film may be impure. Growth doesn't count as self-limited where a longer dose of the precursor, or of a co-reactant with Al or Zn, was found to raise the deposit steeply, to several layers. All four functionals put every checked deposition from a halide, a carbonyl or RuO4 too far uphill, by about half of its enthalpy's mean size, so a lack of growth, or etching, may be false even where they agree. This model missed our pass mark against published processes (70% of each outcome right, and temperatures within 50 K, better than guessing their median and 75% in order). So did an earlier version, whose cases guided its changes. It ran at its own doses, on flat faces, and is fitted to no case, but wasn't built blind to any. Growth counted, self-limited or not, at any temperature that the paper tried, unless one foreign solid stayed favoured. The figures are rev-vdW-DF2's. Its new cases are too few for a pass. Of 6 processes that grew the metal, it grew it in 3, but all of those are just old cases with one more dose. In 6 that grew an oxide or a nitride, it grew no metal, but nothing else either. For 7 precursors, its temperatures of decomposition were a mean 219 K from the published ones (42% of the absolute temperature; +162 K with its sign), or 120 K (23%; +40 K) if their carbon can become graphite, against 85 K for guessing their median. Many of the published ones are only upper bounds, and one is disputed. On the old cases, which are no test of the changes, it grew the metal in 19 of the 24 that did (RPBE in 4, and rev-vdW-DF2 in 2 if every adsorbate crowds every other), and wrongly in 3 of the 11 that didn't. It was off by 78 K (16%; +58 K) in 18 lowest reported temperatures of growth, against 47 K for guessing, and by 267 K (50%; +255 K) in 8 of decomposition, or 126 K (24%; +37 K) with graphite, against 86 K. Temperatures outside 50 to 650 °C count as those ends, and without graphite 9 of the 15 precursors didn't decompose below 650 °C. Most of the processes that grew the metal burn the ligands of Ru, Rh or Ir, and none confirms the model's growth from a chloride, or of a silicide or an aluminide. The model also missed our pass mark on published processes for Co, Cu, Ni, Pt, W and four nitrides, with no silicide or aluminide among them. They were listed beforehand, but the model was then changed after runs on closely related cycles, and a few weren't calculated. In rev-vdW-DF2 it grew the metal in 13 of 15 that did (7 if every adsorbate crowds every other, and 4 in RPBE), though two of those were only a Cu precursor's own decomposition. The count stayed at 13 until more of nitrogen's steps were added, which made it 14, but that came after these results had been seen, so the gain is no test. It grew the metal in just 2 of 12 more that had been set aside as poorer tests. It grew a conducting nitride in 2 of 10 that did, and only from 450 °C. Of 28 that gave an oxide, another nitride or nothing, it wrongly grew the conductor in 11 (4 with that crowding), and nothing in 14. With O₂ or O₃ as the only co-reactant, all 12 processes of Co, Cu, Ni and W really gave oxides, but it gave the metal in 7. It was off by a mean 122 K (23% of the absolute temperature; +89 K with its sign) in 11 lowest reported temperatures of growth, most of all on the nitrides, against 79 K for guessing their median. In 11 temperatures of decomposition, many only bounds and none on Cu or Ni, it was off by 264 K (51%; +264 K), or 135 K (26%; +84 K) with graphite, against 66 K. Those figures count as 650 °C the 2 that didn't grow below that, and the 7 that didn't decompose (1 with graphite)."], "members": [{"member": "Ru(0001)", "note": "With shared crowding, 0 K. The precursor's own deposition leaves 150 K of rev-vdW-DF2's window if its carbon can also become graphite with no barrier. At 325 °C rev-vdW-DF2 favours solid C after Ru(C2H5)Cp(CO)2, by 0.87 eV an atom; and RuO2 after O3, by 0.78 eV an atom. The model keeps such atoms on top, for another dose to remove, so a real film may be less pure, or that solid. The precursor's carbon has no sink in the model's main runs, so any that stays shuts the face, and limits the growth by assumption. A lack of deposition by the precursor alone, or a window's upper end, is therefore no sign that it's stable. In the other limit, if its carbon can also become graphite with no barrier, which may be too easy, the precursor alone first goes on depositing at 375 °C in rev-vdW-DF2. Only bare C atoms and chains become graphite, so any other fragments can jam the face, and delay that by over 100 K. Up to 400 °C the film is etched as RuO4 in only some functionals (375 to 400 °C in RPBE), so that may be their error.", "rev-vdW-DF2": 200.0}, {"member": "Ru(10-11)", "note": "With shared crowding, 0 K. At 300 °C rev-vdW-DF2 favours solid C after Ru(C2H5)Cp(CO)2, by 0.72 eV an atom; and RuO2 after O3, by 0.71 eV an atom. The model keeps such atoms on top, for another dose to remove, so a real film may be less pure, or that solid. The precursor's carbon has no sink in the model's main runs, so any that stays shuts the face, and limits the growth by assumption. A lack of deposition by the precursor alone, or a window's upper end, is therefore no sign that it's stable. In the other limit, if its carbon can also become graphite with no barrier, which may be too easy, the precursor alone first goes on depositing at 325 °C in rev-vdW-DF2. Only bare C atoms and chains become graphite, so any other fragments can jam the face, and delay that by over 100 K. RuO3 leaves as fast as its vapour pressure in the model allows at 650 °C in r²SCAN+rVV10. That rate is an upper bound, and the pressure can be several powers of ten off, so any etching, onset or end of growth there is unsure. Near or below the simulated amounts of O*, DFT's layers rebuild the face or react, so their saturation is unsure, and a real face may go on reacting.", "rev-vdW-DF2": 225.0, "r²SCAN+rVV10": 200.0, "optB88-vdW": 225.0, "RPBE": 225.0}, {"member": "Ru(10-15)", "note": "With shared crowding, 25 K. At 300 °C rev-vdW-DF2 favours solid C after Ru(C2H5)Cp(CO)2, by 0.06 eV an atom; and RuO2 after O3, by 0.68 eV an atom. The model keeps such atoms on top, for another dose to remove, so a real film may be less pure, or that solid. In the model all sites are alike, and each fragment and top has the best place that was found, so on this face every site can act as the step's edge, and the terraces have no paths of their own. As the precursor lands, a ligand already lets go of much of its hold on the metal, so its binding includes that, and its first barriers aren't those of the whole molecule. Whether a search finds such a form is partly chance, and can make similar precursors' binding differ by over 2 eV. The precursor's carbon has no sink in the model's main runs, so any that stays shuts the face, and limits the growth by assumption. A lack of deposition by the precursor alone, or a window's upper end, is therefore no sign that it's stable. In the other limit, if its carbon can also become graphite with no barrier, which may be too easy, the precursor alone first goes on depositing at 300 °C in rev-vdW-DF2. Only bare C atoms and chains become graphite, so any other fragments can jam the face, and delay that by over 100 K. RuO2 or RuO3 leaves as fast as its vapour pressure in the model allows at 550 to 650 °C in rev-vdW-DF2; 600 to 650 °C in r²SCAN+rVV10; 525 to 650 °C in optB88-vdW; 400 to 600 °C in RPBE. That rate is an upper bound, and the pressure can be several powers of ten off, so any etching, onset or end of growth there is unsure. Up to 400 °C the film is etched as RuO4 in only some functionals (275 to 400 °C in RPBE), so that may be their error. Near or below the simulated amounts of O*, DFT's layers rebuild the face or react, so their saturation is unsure, and a real face may go on reacting.", "rev-vdW-DF2": 250.0, "r²SCAN+rVV10": 225.0, "optB88-vdW": 225.0, "RPBE": 75.0}]}]}